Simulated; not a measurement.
{"formula": "Ra(XeF2)5(AsF6)2", "space_group": "Fmmm", "property": "Bader charges", "method": {"name": "r²SCAN, with Bader's analysis of the density", "program": "our DFT code", "known_error": "In our tests on over 100 crystals, our DFT code's and VASP's mean charges of an element differed by 0.01 e in the median, and by about 0.3 e at most, in perchlorates, where our DFT code's match a calculation with all the electrons."}, "notes": ["Sites are numbered by element in the order of the structure's list, and are given only where an element's atoms differ by 0.05 e or more.", "A Bader charge is not an oxidation state: in a salt it's usually smaller, and in an alloy it also counts how the atoms share the space.", "Our own script averages the atoms' charges, and gives any maximum of the density on a bond between two like atoms of a non-metal or metalloid to those atoms.", "The values leave out spin–orbit coupling.", "The remaining notes are on the crystal's structure and ground state.", "Nearly all the compounds of Ra from which the hull is built are copies of like elements' compounds, so a missing competing phase is likelier than usual.", "The gap of a halide in r²SCAN is typically 25 to 35% too narrow, by our tests."], "values": {"mean_charges_e": {"Ra": 1.85, "As": 3.27, "Xe": 1.26, "F": -0.67}, "charges_of_unlike_sites_e": {"F1": -0.62, "F2": -0.62, "F3": -0.62, "F4": -0.72, "F5": -0.7}, "mean_basin_volumes_Å3": {"Ra": 26.1, "As": 5.0, "Xe": 34.4, "F": 15.7}}, "structure": {"cell": {"a": 11.953, "b": 13.708, "c": 13.898}, "sites": [["Ra", "4a", 0, 0, 0], ["As", "8e", 0.25, 0.25, 0], ["Xe", "4b", 0, 0, 0.5], ["Xe", "8c", 0, 0.25, 0.25], ["Xe", "8d", 0.25, 0, 0.25], ["F", "8i", 0, 0, 0.3554], ["F", "16m", 0, 0.1218, 0.1787], ["F", "16n", 0.1924, 0, 0.1143], ["F", "16o", 0.1305, 0.1759, 0], ["F", "32p", 0.1895, 0.1779, 0.4115]], "relaxed_in": "r²SCAN", "starting_structure": "a guess, made by putting other elements into another crystal's structure, with its cell estimated from like compounds, by learned potentials and a fit to DFT's volumes"}, "ground_state": {"method": "r²SCAN", "program": "our DFT code", "energy_above_hull_meV_per_atom": 0, "magnetic_order": "none"}, "notes_on_the_results": {"notes": ["The basins leave out 3% of the cell, where the density is under 0.001 electrons per bohr³."]}, "run_times": {"this_property": ["Our DFT code, r²SCAN single point with Bader charges (30 atoms, 4×4×4 k-mesh): 33 s on 16 vCPUs (Intel Xeon)."]}}